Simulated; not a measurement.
{"formula": "CsBe2Br5", "space_group": "C2", "property": "Bader charges", "method": {"name": "r²SCAN+rVV10, with Bader's analysis of the density", "program": "our DFT code", "known_error": "In our tests on over 100 crystals, our DFT code's and VASP's mean charges of an element differed by 0.01 e in the median, and by about 0.3 e at most, in perchlorates, where our DFT code's match a calculation with all the electrons."}, "notes": ["A Bader charge is not an oxidation state: in a salt it's usually smaller, and in an alloy it also counts how the atoms share the space.", "Our own script averages the atoms' charges, and gives any maximum of the density on a bond between two like atoms of a non-metal or metalloid to those atoms.", "The remaining notes are on the crystal's structure and ground state.", "The gap of a halide in r²SCAN+rVV10 is typically 25 to 35% too narrow, by our tests."], "values": {"mean_charges_e": {"Cs": 0.86, "Be": 1.69, "Br": -0.85}, "mean_basin_volumes_Å3": {"Cs": 38.0, "Be": 2.1, "Br": 37.4}}, "structure": {"cell": {"a": 11.143, "b": 5.513, "c": 7.593, "beta": 100.72}, "sites": [["Cs", "2a", 0, 0, 0], ["Be", "4c", 0.1655, 0.6864, 0.587], ["Br", "2b", 0, 0.916, 0.5], ["Br", "4c", 0.1653, 0.501, 0.8302], ["Br", "4c", 0.1801, 0.4509, 0.3575]], "relaxed_in": "r²SCAN+rVV10", "starting_structure": "a guess, made by putting other elements into another crystal's structure, and relaxing or resizing it with learned potentials"}, "ground_state": {"method": "r²SCAN+rVV10", "program": "our DFT code", "energy_above_hull_meV_per_atom": 0, "magnetic_order": "none"}, "run_times": {"this_property": ["Our DFT code, r²SCAN+rVV10 single point with Bader charges (8 atoms, 192 k-points): 36 s on 4 vCPUs (Intel Xeon)."]}}